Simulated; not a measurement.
{"material": "I4/mmm KAgO(101) on Cm ScAl₃N₄(010) [wurtzite (11-20)]", "family": "junctions of semiconductors and insulators", "design": {"substrate": "ScAl3N4", "film": "KAgO", "fit": 1}, "method": "One abrupt interface between two stoichiometric slabs in vacuum, at 0 K, with the film strained to the substrate. Indices are on the axes of each space group's standard setting. Each crystal was relaxed beforehand in r²SCAN+rVV10 in VASP. The learned potential PET-MAD ranked its faces and endings, and with D3 chose the arrangement, and but for magnetic metals and some other magnets set the film's thinning and inner displacements and each slab's far face, which DFT holds as they are. r²SCAN+rVV10 in our DFT code (PAW, 480 eV, dipole correction) relaxed up to 6 Å on each side of the interface, and the same atoms of each slab alone, for up to three pairs of endings. The values are those of the pair with the highest work of separation less the cost of its two cuts, which is the potential's less what the bare slabs gain in DFT. Band edges are those of the unstrained bulk crystals in HSE06, plus any spin–orbit shift from r²SCAN in VASP, lined up by the atoms' potentials in each slab's middle, and followed to the interface along any field there.", "check_against_measurements": {"summary": "The valence offsets were compared with published measurements on 103 pairs, whatever face was measured, and the conduction offsets on 40, many of them derived from measured gaps. They were 0.91 and 0.93 eV off (root mean square). Half of the valence offsets were within 0.38 eV, but 19 missed by over 1 eV, and the worst by 3.9 eV. Sorted afterwards, those with a face that is said to be made neutral by a partly filled plane, or with a warning of a field, did no better than predicting no change, and those with a gap of over 6 eV were about 1.2 eV off. The work and the dipole are unchecked. About a fifth of the library was added after this comparison: most of its magnets, ordered alloys and semimetals, every crystal of over 24 atoms, and those with Pr, Nd or a noble gas.", "properties": {"valence offset": {"bar": "missed, with a mean error in a change of 0.92 eV, against a bar of 0.35 and 1.76 for predicting no change", "least_change_taken_as_resolved": "0.95 eV"}, "conduction offset": {"bar": "missed, with a mean error in a change of 0.70 eV, against a bar of 0.35 and 1.42 for predicting no change", "least_change_taken_as_resolved": "0.95 eV"}}}, "known_limit": "Our DFT code often warns that a k-mesh, which is shifted off Γ, lacks the crystal's symmetry. For 107 bulk crystals with that warning, the HSE06 gaps were within 0.1 eV of VASP's. Its effect on the slabs is untested.", "warnings": ["ScAl₃N₄ is a small ordered cell, which stands for a crystal whose mixed atoms are usually disordered. Its gap and band edges may differ from a random one's by a few tenths of an eV.", "Nothing tests how far the two crystals would react in time, or whether this interface could be grown. Other faces, endings or oxygen contents can give very different values."], "caution": "Some of these results are doubtful; see the notes after them.", "substrate": {"formula": "ScAl3N4", "space_group": "Cm", "lattice_lengths_A": [11.554, 3.202, 5.592], "face": "(010)", "cells_in_the_ending": 1, "outer_planes_before_relaxing": "ScAl₃N₄, ScAl₃N₄ at 1.6 Å", "on_the_relaxed_bare_face": "each element's outermost atom lies at a depth of 0.0 Å for Sc, 0.1 Å for N and 0.4 Å for Al", "hse06_gap_eV": 5.04, "r2scan_rvv10_gap_without_spin_orbit_coupling_eV": 4.23, "spin_orbit_coupling_included": false, "bare_ionisation_energy_eV": 6.02, "bare_electron_affinity_eV": 0.98}, "film": {"formula": "KAgO", "space_group": "I4/mmm", "lattice_lengths_A": [9.773, 9.773, 5.406], "face": "(101)", "cells_in_the_ending": 1, "outer_planes_before_relaxing": "K, O at 1.0 Å, KAg₂ at 1.6 Å, O₂ at 2.4 Å (the cut goes through a plane of K₂, and leaves it partly filled, with K)", "on_the_relaxed_bare_face": "each element's outermost atom lies at a depth of 0.0 Å for K, 0.9 Å for O and 1.5 Å for Ag", "note": "The lattice lengths are the unstrained crystal's, and the bare levels the strained film's.", "hse06_gap_eV": 2.96, "r2scan_rvv10_gap_without_spin_orbit_coupling_eV": 1.88, "spin_orbit_coupling_included": true, "bare_ionisation_energy_eV": 3.72, "bare_electron_affinity_eV": 0.76}, "fit": "2 cells of KAgO(101) on 2 of ScAl₃N₄(010), with [010] along [101], in 113.1 Å² and 288 atoms; the film is strained by +3.5% and +0.1% in the plane and −1.3% along its normal", "values": {"valence_offset_eV": -0.23, "conduction_offset_eV": -2.31, "work_of_separation_J_per_m2": 1.15, "shortest_distance_across_A": 1.76, "interface_dipole_eV": -2.53, "alignment": "staggered (type II), with the lower conduction edge in KAgO and the higher valence edge in ScAl₃N₄"}, "standard_errors": {}, "definitions": {"valence_offset_eV": "The film's valence edge less the substrate's.", "conduction_offset_eV": "The film's conduction edge less the substrate's.", "work_of_separation_J_per_m2": "The energy to part the interface into two relaxed slabs, with the film still strained.", "shortest_distance_across_A": "The shortest distance between an atom of the substrate and one of the film.", "interface_dipole_eV": "How far joining raises the film's levels against the substrate's, from where a common vacuum level puts them."}, "search": ["the learned potential PET-MAD, with D3's dispersion, relaxed 32 placings, and has a work of separation of 1.23 J/m² for this one", "ScAl₃N₄ ends, before relaxing and in one cell of its face, in ScAl₃N₄, ScAl₃N₄ at 1.6 Å", "KAgO ends, before relaxing and in one cell of its face, in K, O at 1.0 Å, KAg₂ at 1.6 Å, O₂ at 2.4 Å (the cut goes through a plane of K₂, and leaves it partly filled, with K)", "ScAl₃N₄'s indices are on its ordered cell's axes, and its (010) is the (11-20) face of its parent wurtzite"], "other_endings": [], "bonding": "shortest distance across 1.76 Å (O–Al, the film's atom first); contacts within 1.17 times their covalent radii and 0.7 Å of both atoms' shortest: O–Al 1.8 per nm² at 1.76–1.81 Å, O–Sc 1.8 per nm² at 2.08–2.24 Å, Ag–N 1.8 per nm² at 2.12–2.13 Å, K–N 5.3 per nm² at 2.68–3.13 Å, K–Al 4.4 per nm² at 2.94–3.48 Å, Ag–Al 0.9 per nm² at 3.07 Å", "structure": {"cell_A": [[0.0, 10.111, 0.0], [-11.184, 0.0, 0.0], [0.0, 0.0, 50.4]], "symbols": "Sc Al Al Al N N N N Sc Al Al Al N N N N Sc Al Al Al N N N N Sc Al Al Al N N N N Sc Al Al Al N N N N Sc Al Al Al N N N N Sc Al Al Al N N N N Sc Al Al Al N N N N Sc Al Al Al N N N N Sc Al Al Al N N N N Sc Al Al Al N N N N Sc Al Al Al N N N N Sc Al Al Al N N N N Sc Al Al Al N N N N Sc Al Al Al N N N N Sc Al Al Al N N N N Sc Al Al Al N N N N Sc Al Al Al N N N N Sc Al Al Al N N N N Sc Al Al Al N N N N Sc Al Al Al N N N N Sc Al Al Al N N N N Sc Al Al Al N N N N Sc Al Al Al N N N N K O K Ag Ag O O Ag Ag K O K K O K Ag Ag O O Ag Ag K O K K O K Ag Ag O O Ag Ag K O K K O K Ag Ag O O Ag Ag K O K K O K Ag Ag O O Ag Ag K O K K O K Ag Ag O O Ag Ag K O K K O K Ag Ag O O Ag Ag K O K K O K Ag Ag O O Ag Ag K O K", "substrate_atoms": 192, "positions_from_the_learned_potential_A": [[-2.88, 4.99, 6.61], [-1.11, 2.71, 7.19], [-2.58, 0.13, 7.06], [-1.18, 7.66, 7.1], [-0.95, 4.47, 6.9], [-2.73, 1.93, 6.98], [-1.04, 9.41, 6.69], [-2.81, 6.93, 6.98], [-5.57, 10.06, 8.29], [-3.72, 7.6, 8.43], [-5.61, 5.1, 8.39], [-3.76, 2.55, 8.44], [-3.59, 9.51, 8.43], [-5.59, 7.06, 8.44], [-3.86, 4.41, 8.31], [-5.59, 2.03, 8.49], [-2.82, 5.04, 9.97], [-0.91, 2.62, 10.08], [-2.75, 0.04, 10.03], [-0.96, 7.6, 10.06], [-0.82, 4.52, 10.03], [-2.77, 2.01, 10.04], [-1.01, 9.48, 9.97], [-2.81, 7.12, 10.05], [-5.59, 10.11, 11.62], [-3.69, 7.68, 11.62], [-5.56, 5.11, 11.62], [-3.73, 2.54, 11.62], [-3.59, 9.58, 11.62], [-5.55, 7.07, 11.62], [-3.83, 4.41, 11.62], [-5.59, 2.08, 11.62], [-2.79, 5.05, 13.22], [-0.89, 2.63, 13.22], [-2.76, 0.05, 13.22], [-0.93, 7.6, 13.22], [-0.8, 4.53, 13.22], [-2.76, 2.01, 13.22], [-1.04, 9.47, 13.22], [-2.79, 7.13, 13.22], [-5.59, 10.11, 14.82], [-3.69, 7.68, 14.82], [-5.56, 5.11, 14.82], [-3.73, 2.54, 14.82], [-3.59, 9.58, 14.82], [-5.55, 7.07, 14.82], [-3.83, 4.41, 14.82], [-5.59, 2.08, 14.82], [-2.79, 5.05, 16.42], [-0.89, 2.63, 16.42], [-2.76, 0.05, 16.42], [-0.93, 7.6, 16.42], [-0.8, 4.53, 16.42], [-2.76, 2.01, 16.42], [-1.04, 9.47, 16.42], [-2.79, 7.13, 16.42], [-5.59, 10.11, 18.02], [-3.69, 7.68, 18.02], [-5.56, 5.11, 18.02], [-3.73, 2.54, 18.02], [-3.59, 9.58, 18.02], [-5.55, 7.07, 18.02], [-3.83, 4.41, 18.02], [-5.59, 2.08, 18.02], [-2.8, 5.03, 19.64], [-0.91, 2.6, 19.6], [-2.76, 0.06, 19.63], [-0.94, 7.62, 19.6], [-0.81, 4.51, 19.6], [-2.77, 2.02, 19.62], [-1.02, 9.49, 19.66], [-2.78, 7.12, 19.57], [-5.63, 10.08, 21.37], [-3.71, 7.67, 21.1], [-5.56, 5.1, 21.19], [-3.78, 2.53, 21.22], [-3.62, 9.57, 21.2], [-5.58, 7.07, 21.2], [-3.84, 4.41, 21.26], [-5.61, 2.04, 21.19], [-2.8, 4.98, 22.91], [-0.96, 2.52, 22.75], [-2.81, 0.07, 22.82], [-0.98, 7.65, 22.73], [-0.82, 4.44, 22.75], [-2.82, 2.01, 22.83], [-1.09, 9.5, 22.97], [-2.78, 7.07, 22.65], [-5.76, 10.1, 24.88], [-3.95, 7.74, 23.87], [-5.38, 5.12, 24.15], [-3.92, 2.49, 24.44], [-3.82, 9.49, 24.27], [-5.51, 6.92, 24.25], [-3.81, 4.38, 24.56], [-5.66, 1.94, 24.33], [-8.47, 4.99, 6.61], [-6.7, 2.71, 7.19], [-8.17, 0.13, 7.06], [-6.78, 7.66, 7.1], [-6.54, 4.47, 6.9], [-8.33, 1.93, 6.98], [-6.63, 9.41, 6.69], [-8.4, 6.93, 6.98], [-11.16, 10.06, 8.29], [-9.32, 7.6, 8.43], [-0.02, 5.1, 8.39], [-9.35, 2.55, 8.44], [-9.18, 9.51, 8.43], [-11.18, 7.06, 8.44], [-9.46, 4.41, 8.31], [-11.18, 2.03, 8.49], [-8.41, 5.04, 9.97], [-6.5, 2.62, 10.08], [-8.34, 0.04, 10.03], [-6.55, 7.6, 10.06], [-6.41, 4.52, 10.03], [-8.36, 2.01, 10.04], [-6.6, 9.48, 9.97], [-8.4, 7.12, 10.05], [-11.18, 10.11, 11.62], [-9.28, 7.68, 11.62], [-11.15, 5.11, 11.62], [-9.32, 2.54, 11.62], [-9.19, 9.58, 11.62], [-11.14, 7.07, 11.62], [-9.43, 4.41, 11.62], [-11.18, 2.08, 11.62], [-8.39, 5.05, 13.22], [-6.48, 2.63, 13.22], [-8.35, 0.05, 13.22], [-6.53, 7.6, 13.22], [-6.39, 4.53, 13.22], [-8.35, 2.01, 13.22], [-6.63, 9.47, 13.22], [-8.39, 7.13, 13.22], [-11.18, 10.11, 14.82], [-9.28, 7.68, 14.82], [-11.15, 5.11, 14.82], [-9.32, 2.54, 14.82], [-9.19, 9.58, 14.82], [-11.14, 7.07, 14.82], [-9.43, 4.41, 14.82], [-11.18, 2.08, 14.82], [-8.39, 5.05, 16.42], [-6.48, 2.63, 16.42], [-8.35, 0.05, 16.42], [-6.53, 7.6, 16.42], [-6.39, 4.53, 16.42], [-8.35, 2.01, 16.42], [-6.63, 9.47, 16.42], [-8.39, 7.13, 16.42], [-11.18, 10.11, 18.02], [-9.28, 7.68, 18.02], [-11.15, 5.11, 18.02], [-9.32, 2.54, 18.02], [-9.19, 9.58, 18.02], [-11.14, 7.07, 18.02], [-9.43, 4.41, 18.02], [-11.18, 2.08, 18.02], [-8.39, 5.05, 19.65], [-6.48, 2.6, 19.61], [-8.35, 0.03, 19.63], [-6.54, 7.62, 19.62], [-6.4, 4.52, 19.61], [-8.35, 2.01, 19.59], [-6.61, 9.49, 19.67], [-8.39, 7.13, 19.61], [-11.18, 10.09, 21.32], [-9.28, 7.66, 21.21], [-11.15, 5.09, 21.16], [-9.33, 2.54, 21.13], [-9.19, 9.56, 21.22], [-11.16, 7.06, 21.18], [-9.41, 4.43, 21.31], [-0.0, 2.05, 21.16], [-8.31, 5.04, 22.95], [-6.49, 2.53, 22.82], [-8.4, 10.11, 22.88], [-6.59, 7.6, 22.86], [-6.38, 4.44, 22.78], [-8.36, 1.97, 22.71], [-6.66, 9.45, 23.04], [-8.42, 7.1, 22.81], [-0.09, 0.05, 24.72], [-9.33, 7.72, 24.39], [-10.88, 5.19, 23.96], [-9.58, 2.6, 23.92], [-9.38, 9.59, 24.37], [-11.13, 6.98, 24.15], [-9.43, 4.3, 24.53], [-0.04, 1.99, 24.25], [-7.31, 5.71, 43.79], [-5.67, 7.24, 42.81], [-10.33, 7.34, 42.25], [-4.46, 5.75, 42.15], [-4.47, 8.79, 42.28], [-8.83, 9.33, 41.46], [-8.78, 5.27, 41.68], [-7.55, 3.77, 40.93], [-7.54, 0.71, 40.85], [-7.26, 7.38, 40.7], [-0.74, 7.32, 40.22], [-10.16, 5.51, 39.24], [-10.18, 9.1, 39.19], [-8.45, 7.3, 38.25], [-1.84, 7.29, 37.73], [-7.2, 5.8, 37.58], [-7.21, 8.79, 37.58], [-5.92, 4.34, 36.9], [-5.93, 0.14, 36.89], [-4.66, 8.79, 36.2], [-4.65, 5.8, 36.21], [-10.02, 7.3, 36.06], [-3.4, 7.3, 35.53], [-7.25, 0.45, 34.56], [-7.23, 4.04, 34.56], [-11.07, 7.3, 33.58], [-4.46, 7.29, 33.06], [-9.82, 5.8, 32.91], [-9.83, 8.79, 32.91], [-8.54, 4.34, 32.23], [-8.55, 0.14, 32.22], [-7.28, 8.79, 31.54], [-7.27, 5.8, 31.54], [-1.46, 7.3, 31.39], [-6.06, 7.32, 30.8], [-4.32, 5.5, 29.98], [-4.39, 9.14, 29.86], [-2.57, 7.43, 28.97], [-7.12, 7.08, 27.92], [-6.77, 0.93, 27.94], [-6.95, 3.69, 28.41], [-6.05, 9.5, 26.81], [-5.62, 5.06, 27.81], [-1.08, 7.32, 25.91], [-10.01, 5.74, 26.84], [-4.32, 7.03, 26.85], [-8.8, 7.14, 25.96], [-9.01, 9.35, 27.01], [-1.72, 0.66, 43.79], [-0.08, 2.18, 42.81], [-4.74, 2.29, 42.25], [-10.05, 0.69, 42.15], [-10.07, 3.74, 42.28], [-3.23, 4.27, 41.46], [-3.19, 0.21, 41.68], [-1.96, 8.83, 40.93], [-1.95, 5.76, 40.85], [-1.67, 2.33, 40.7], [-6.33, 2.26, 40.22], [-4.57, 0.45, 39.24], [-4.59, 4.04, 39.19], [-2.86, 2.24, 38.25], [-7.43, 2.24, 37.73], [-1.61, 0.75, 37.58], [-1.62, 3.73, 37.58], [-0.33, 9.4, 36.9], [-0.34, 5.2, 36.89], [-10.25, 3.73, 36.2], [-10.24, 0.75, 36.21], [-4.43, 2.25, 36.06], [-9.0, 2.24, 35.53], [-1.65, 5.5, 34.56], [-1.64, 9.09, 34.56], [-5.48, 2.24, 33.58], [-10.05, 2.24, 33.06], [-4.23, 0.75, 32.91], [-4.24, 3.73, 32.91], [-2.95, 9.4, 32.23], [-2.96, 5.2, 32.22], [-1.68, 3.73, 31.54], [-1.67, 0.75, 31.54], [-7.05, 2.25, 31.39], [-0.46, 2.23, 30.82], [-9.88, 0.49, 30.01], [-9.89, 4.07, 30.0], [-8.18, 2.13, 28.97], [-1.77, 2.15, 28.42], [-1.34, 5.9, 28.37], [-1.37, 8.84, 28.09], [-0.1, 4.39, 27.84], [-0.4, 0.1, 26.9], [-4.57, 3.47, 26.96], [-2.63, 9.95, 25.97], [-9.73, 2.56, 26.93], [-3.26, 2.02, 26.06], [-1.47, 3.72, 25.79]], "relaxed_positions_A": [[-2.88, 4.99, 6.61], [-1.11, 2.71, 7.19], [-2.58, 0.13, 7.06], [-1.18, 7.66, 7.1], [-0.95, 4.47, 6.9], [-2.73, 1.93, 6.98], [-1.04, 9.41, 6.69], [-2.81, 6.93, 6.98], [-5.57, 10.06, 8.29], [-3.72, 7.6, 8.43], [-5.61, 5.1, 8.39], [-3.76, 2.55, 8.44], [-3.59, 9.51, 8.43], [-5.59, 7.06, 8.44], [-3.86, 4.41, 8.31], [-5.59, 2.03, 8.49], [-2.82, 5.04, 9.97], [-0.91, 2.62, 10.08], [-2.75, 0.04, 10.03], [-0.96, 7.6, 10.06], [-0.82, 4.52, 10.03], [-2.77, 2.01, 10.04], [-1.01, 9.48, 9.97], [-2.81, 7.12, 10.05], [-5.59, 10.11, 11.62], [-3.69, 7.68, 11.62], [-5.56, 5.11, 11.62], [-3.73, 2.54, 11.62], [-3.59, 9.58, 11.62], [-5.55, 7.07, 11.62], [-3.83, 4.41, 11.62], [-5.59, 2.08, 11.62], [-2.79, 5.05, 13.22], [-0.89, 2.63, 13.22], [-2.76, 0.05, 13.22], [-0.93, 7.6, 13.22], [-0.8, 4.53, 13.22], [-2.76, 2.01, 13.22], [-1.04, 9.47, 13.22], [-2.79, 7.13, 13.22], [-5.59, 10.11, 14.82], [-3.69, 7.68, 14.82], [-5.56, 5.11, 14.82], [-3.73, 2.54, 14.82], [-3.59, 9.58, 14.82], [-5.55, 7.07, 14.82], [-3.83, 4.41, 14.82], [-5.59, 2.08, 14.82], [-2.79, 5.05, 16.42], [-0.89, 2.63, 16.42], [-2.76, 0.05, 16.42], [-0.93, 7.6, 16.42], [-0.8, 4.53, 16.42], [-2.76, 2.01, 16.42], [-1.04, 9.47, 16.42], [-2.79, 7.13, 16.42], [-5.59, 10.11, 18.02], [-3.69, 7.68, 18.02], [-5.56, 5.11, 18.02], [-3.73, 2.54, 18.02], [-3.59, 9.58, 18.02], [-5.55, 7.07, 18.02], [-3.83, 4.41, 18.02], [-5.59, 2.08, 18.02], [-2.8, 5.02, 19.65], [-0.9, 2.6, 19.6], [-2.76, 0.06, 19.63], [-0.93, 7.62, 19.6], [-0.81, 4.51, 19.6], [-2.77, 2.02, 19.63], [-1.02, 9.49, 19.67], [-2.78, 7.11, 19.57], [-5.63, 10.07, 21.38], [-3.71, 7.67, 21.11], [-5.56, 5.11, 21.2], [-3.78, 2.53, 21.23], [-3.62, 9.57, 21.21], [-5.58, 7.08, 21.21], [-3.84, 4.42, 21.27], [-5.61, 2.03, 21.19], [-2.81, 4.98, 22.92], [-0.97, 2.52, 22.75], [-2.81, 0.07, 22.82], [-0.98, 7.65, 22.74], [-0.83, 4.44, 22.76], [-2.82, 2.01, 22.83], [-1.09, 9.49, 22.96], [-2.78, 7.06, 22.67], [-5.76, 10.1, 24.89], [-3.95, 7.74, 23.89], [-5.39, 5.11, 24.18], [-3.92, 2.47, 24.45], [-3.81, 9.49, 24.27], [-5.5, 6.91, 24.26], [-3.81, 4.37, 24.59], [-5.66, 1.92, 24.32], [-8.47, 4.99, 6.61], [-6.7, 2.71, 7.19], [-8.17, 0.13, 7.06], [-6.78, 7.66, 7.1], [-6.54, 4.47, 6.9], [-8.33, 1.93, 6.98], [-6.63, 9.41, 6.69], [-8.4, 6.93, 6.98], [-11.16, 10.06, 8.29], [-9.32, 7.6, 8.43], [-0.02, 5.1, 8.39], [-9.35, 2.55, 8.44], [-9.18, 9.51, 8.43], [-11.18, 7.06, 8.44], [-9.46, 4.41, 8.31], [-11.18, 2.03, 8.49], [-8.41, 5.04, 9.97], [-6.5, 2.62, 10.08], [-8.34, 0.04, 10.03], [-6.55, 7.6, 10.06], [-6.41, 4.52, 10.03], [-8.36, 2.01, 10.04], [-6.6, 9.48, 9.97], [-8.4, 7.12, 10.05], [-11.18, 10.11, 11.62], [-9.28, 7.68, 11.62], [-11.15, 5.11, 11.62], [-9.32, 2.54, 11.62], [-9.19, 9.58, 11.62], [-11.14, 7.07, 11.62], [-9.43, 4.41, 11.62], [-11.18, 2.08, 11.62], [-8.39, 5.05, 13.22], [-6.48, 2.63, 13.22], [-8.35, 0.05, 13.22], [-6.53, 7.6, 13.22], [-6.39, 4.53, 13.22], [-8.35, 2.01, 13.22], [-6.63, 9.47, 13.22], [-8.39, 7.13, 13.22], [-11.18, 10.11, 14.82], [-9.28, 7.68, 14.82], [-11.15, 5.11, 14.82], [-9.32, 2.54, 14.82], [-9.19, 9.58, 14.82], [-11.14, 7.07, 14.82], [-9.43, 4.41, 14.82], [-11.18, 2.08, 14.82], [-8.39, 5.05, 16.42], [-6.48, 2.63, 16.42], [-8.35, 0.05, 16.42], [-6.53, 7.6, 16.42], [-6.39, 4.53, 16.42], [-8.35, 2.01, 16.42], [-6.63, 9.47, 16.42], [-8.39, 7.13, 16.42], [-11.18, 10.11, 18.02], [-9.28, 7.68, 18.02], [-11.15, 5.11, 18.02], [-9.32, 2.54, 18.02], [-9.19, 9.58, 18.02], [-11.14, 7.07, 18.02], [-9.43, 4.41, 18.02], [-11.18, 2.08, 18.02], [-8.39, 5.04, 19.65], [-6.48, 2.6, 19.62], [-8.35, 0.04, 19.63], [-6.53, 7.62, 19.62], [-6.4, 4.52, 19.62], [-8.35, 2.01, 19.6], [-6.61, 9.49, 19.67], [-8.38, 7.11, 19.61], [-11.18, 10.08, 21.33], [-9.28, 7.66, 21.21], [-11.15, 5.1, 21.17], [-9.33, 2.54, 21.14], [-9.18, 9.56, 21.22], [-11.16, 7.07, 21.18], [-9.41, 4.43, 21.32], [-0.0, 2.05, 21.17], [-8.31, 5.03, 22.97], [-6.49, 2.52, 22.82], [-8.4, 10.11, 22.89], [-6.59, 7.6, 22.87], [-6.38, 4.44, 22.79], [-8.37, 1.97, 22.72], [-6.67, 9.45, 23.05], [-8.42, 7.08, 22.82], [-0.1, 0.03, 24.72], [-9.34, 7.71, 24.39], [-10.91, 5.19, 23.99], [-9.59, 2.6, 23.93], [-9.39, 9.58, 24.37], [-11.13, 6.98, 24.16], [-9.45, 4.3, 24.55], [-0.04, 1.97, 24.25], [-7.31, 5.71, 43.79], [-5.67, 7.24, 42.81], [-10.33, 7.34, 42.25], [-4.46, 5.75, 42.15], [-4.47, 8.79, 42.28], [-8.83, 9.32, 41.46], [-8.78, 5.26, 41.68], [-7.55, 3.77, 40.93], [-7.54, 0.71, 40.85], [-7.26, 7.38, 40.7], [-0.74, 7.31, 40.22], [-10.16, 5.5, 39.24], [-10.18, 9.1, 39.19], [-8.45, 7.29, 38.25], [-1.84, 7.29, 37.73], [-7.2, 5.8, 37.58], [-7.21, 8.79, 37.58], [-5.92, 4.34, 36.9], [-5.93, 0.14, 36.89], [-4.66, 8.78, 36.21], [-4.64, 5.8, 36.21], [-10.02, 7.3, 36.06], [-3.4, 7.3, 35.54], [-7.25, 0.44, 34.56], [-7.23, 4.04, 34.56], [-11.07, 7.29, 33.58], [-4.46, 7.29, 33.06], [-9.82, 5.8, 32.91], [-9.83, 8.79, 32.91], [-8.54, 4.34, 32.23], [-8.55, 0.14, 32.22], [-7.28, 8.78, 31.54], [-7.26, 5.8, 31.54], [-1.46, 7.3, 31.39], [-6.05, 7.32, 30.82], [-4.3, 5.51, 29.98], [-4.42, 9.17, 29.79], [-2.56, 7.45, 29.0], [-7.14, 7.06, 27.91], [-6.76, 0.89, 27.98], [-6.93, 3.67, 28.44], [-5.98, 9.48, 26.86], [-5.59, 5.05, 27.83], [-1.07, 7.4, 25.92], [-10.04, 5.77, 26.88], [-4.32, 7.03, 26.88], [-8.82, 7.15, 25.97], [-9.02, 9.35, 27.01], [-1.72, 0.65, 43.79], [-0.08, 2.18, 42.81], [-4.74, 2.28, 42.25], [-10.05, 0.69, 42.15], [-10.07, 3.73, 42.28], [-3.23, 4.27, 41.46], [-3.19, 0.21, 41.68], [-1.95, 8.82, 40.93], [-1.95, 5.76, 40.85], [-1.67, 2.33, 40.7], [-6.33, 2.26, 40.22], [-4.57, 0.45, 39.24], [-4.59, 4.04, 39.19], [-2.86, 2.24, 38.25], [-7.43, 2.23, 37.73], [-1.61, 0.75, 37.58], [-1.62, 3.73, 37.58], [-0.33, 9.4, 36.9], [-0.34, 5.19, 36.89], [-10.25, 3.73, 36.21], [-10.24, 0.75, 36.21], [-4.43, 2.25, 36.06], [-9.0, 2.24, 35.54], [-1.65, 5.5, 34.56], [-1.64, 9.09, 34.56], [-5.48, 2.24, 33.58], [-10.05, 2.23, 33.06], [-4.23, 0.75, 32.91], [-4.24, 3.73, 32.91], [-2.95, 9.4, 32.23], [-2.96, 5.19, 32.22], [-1.68, 3.73, 31.54], [-1.67, 0.75, 31.54], [-7.05, 2.25, 31.39], [-0.45, 2.23, 30.84], [-9.88, 0.48, 29.98], [-9.87, 4.06, 29.99], [-8.16, 2.12, 28.99], [-1.77, 2.14, 28.42], [-1.33, 5.92, 28.38], [-1.37, 8.87, 28.13], [-0.1, 4.39, 27.87], [-0.4, 0.12, 26.94], [-4.53, 3.44, 27.0], [-2.66, 9.91, 25.99], [-9.71, 2.57, 26.93], [-3.26, 1.98, 26.07], [-1.47, 3.7, 25.83]], "largest_force_eV_per_A": 0.019}, "notes_on_the_results": {"warnings": ["KAgO's bare levels, and so the dipole, are those of its partly filled plane, and may be far from a real surface's. So may the line-up, where the crystals hardly bond.", "The joined cell has rearranged, moving an atom of Ag in KAgO by 2.9 Å, and another search could end elsewhere.", "The crystals have begun to react or mix, and the values include that. These atoms have lost at least half of their shortest bonds to their own crystal, and are bonded to the other: 1 O of KAgO (from Ag to Sc), 1 Ag of KAgO (from O to N) and 1 O of KAgO (from Ag to Al)."]}, "run_times": ["structure search with the learned potential PET-MAD and D3 (288 atoms): 1,018 s on 16 vCPUs (AMD EPYC).", "r²SCAN+rVV10 potentials and edges of a bulk crystal in our DFT code, 2 runs (8 to 12 atoms): 4 to 13 s each on 16 vCPUs (AMD EPYC).", "HSE06 band edges of a bulk crystal in our DFT code, 2 runs (8 to 12 atoms): 8 to 20 s each on 16 vCPUs (AMD EPYC).", "r²SCAN+rVV10 relaxation of a slab in our DFT code, 3 runs (96 to 288 atoms): 81 to 888 s each on 16 vCPUs (AMD EPYC).", "r²SCAN+rVV10 single point of a slab in our DFT code, 3 runs (96 to 288 atoms): 52 to 325 s each on 16 vCPUs (AMD EPYC, Intel Xeon)."]}